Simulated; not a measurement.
{"series": "Adsorption of the compounds MH4 on hydroxylated monoclinic ZrO₂(-111), with 4.5 bridging OH per nm², beyond DFT", "what_changes": "the central atom M", "about": "These values are gathered from the members' own records, and the series may have further members that aren't given here. A pair of members is compared in the methods that have both. The methods disagree on it if two put it in opposite orders, each by more than any stated margin, and it's otherwise too close to tell if one is within that margin. Signs are counted likewise. A percentage is null where the mean size is within the margin. Agreement between methods doesn't show that they're right.", "quantities": [{"quantity": "adsorption energy, in eV", "methods_and_checks": ["Plane-wave PAW DFT, with one adsorbate in a periodic slab's cell. A learned potential proposed the poses, r²SCAN+rVV10 relaxed the best, and the other functionals took its lowest structure, which they relaxed again on metals and left as it was elsewhere, so another form may be lower in them. Each value is for the lowest structure found in which the adsorbate stays whole, counted from the clean slab and the free adsorbate, and is negative for binding. A member that reacted in every start, or in effect in its lowest structure, is missing. Reactions weren't searched for and no barrier was calculated, so a member with no remark on a lower product may be only metastable too. Members can also differ in their cell, as each one's coverage shows, and unlike surfaces in their slab's thickness and in how fully they're ended. The methods beyond DFT are single points on r²SCAN+rVV10's structures. The RPA takes the whole slab and PBEsol's orbitals, and rSE adds renormalised single excitations. A CCSD(T)-corrected value is RPA+rSE's on the slab, or failing that r²SCAN+rVV10's, plus CCSD(T)'s difference from it on a capped cluster."], "members": [{"member": "CH4", "note": "0.8 per nm²; C partly bonded to the surface's Zr at 3.19 Å; in r²SCAN+rVV10 its class is unchecked against measurements; in RPA+rSE its class is unchecked against measurements", "RPA+rSE": -0.26, "RPA": -0.18, "r²SCAN+rVV10": -0.28, "rev-vdW-DF2": -0.21, "RPBE-D3": -0.24, "HSE06-D3": -0.31, "ωB97M-V": -0.3}, {"member": "SiH4", "note": "0.8 per nm²; H bonded to the surface's Zr at 2.04 Å, with 1 Zr–O bond of the slab opened; in r²SCAN+rVV10 its class is unchecked against measurements; in RPA+rSE its class is unchecked against measurements", "RPA+rSE": -0.55, "RPA": -0.53, "r²SCAN+rVV10": -0.84, "rev-vdW-DF2": -0.53, "RPBE-D3": -0.41, "HSE06-D3": -1.15, "ωB97M-V": -0.77}], "agreement": {"margin": 0.05, "all methods": {"on_each_member's_sign": {"agree": 2, "disagree": 0}, "on_each_pair's_order": {"agree": 1, "disagree": 0}}, "RPA against RPA+rSE": {"on_each_member's_sign": {"agree": 2, "disagree": 0}, "on_each_pair's_order": {"agree": 1, "disagree": 0}, "mean_difference": 0.05, "mean_absolute_difference_as_percent_of_the_mean_size": 12.3, "mean_absolute_difference_in_changes_between_members_as_percent_of_their_mean_size": 20.7}, "r²SCAN+rVV10 against RPA+rSE": {"on_each_member's_sign": {"agree": 2, "disagree": 0}, "on_each_pair's_order": {"agree": 1, "disagree": 0}, "mean_difference": -0.155, "mean_absolute_difference_as_percent_of_the_mean_size": 38.3, "mean_absolute_difference_in_changes_between_members_as_percent_of_their_mean_size": 93.1}, "rev-vdW-DF2 against RPA+rSE": {"on_each_member's_sign": {"agree": 2, "disagree": 0}, "on_each_pair's_order": {"agree": 1, "disagree": 0}, "mean_difference": 0.035, "mean_absolute_difference_as_percent_of_the_mean_size": 8.6, "mean_absolute_difference_in_changes_between_members_as_percent_of_their_mean_size": 10.3}, "RPBE-D3 against RPA+rSE": {"on_each_member's_sign": {"agree": 2, "disagree": 0}, "on_each_pair's_order": {"agree": 1, "disagree": 0}, "mean_difference": 0.08, "mean_absolute_difference_as_percent_of_the_mean_size": 19.8, "mean_absolute_difference_in_changes_between_members_as_percent_of_their_mean_size": 41.4}, "HSE06-D3 against RPA+rSE": {"on_each_member's_sign": {"agree": 2, "disagree": 0}, "on_each_pair's_order": {"agree": 1, "disagree": 0}, "mean_difference": -0.325, "mean_absolute_difference_as_percent_of_the_mean_size": 80.2, "mean_absolute_difference_in_changes_between_members_as_percent_of_their_mean_size": 189.7}, "ωB97M-V against RPA+rSE": {"on_each_member's_sign": {"agree": 2, "disagree": 0}, "on_each_pair's_order": {"agree": 1, "disagree": 0}, "mean_difference": -0.13, "mean_absolute_difference_as_percent_of_the_mean_size": 32.1, "mean_absolute_difference_in_changes_between_members_as_percent_of_their_mean_size": 62.1}}}]}